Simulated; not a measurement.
{"material": "amorphous Sb₁₈Ge₁₇Te₆₅", "family": "chalcogenide glasses", "design": {"Ge": 17, "As": 0, "Sb": 18, "Si": 0, "Ga": 0, "chalcogens": {"Te": 100}}, "nominal_atomic_percent": {"Sb": 18, "Ge": 17, "Te": 65.0}, "method": "One small cell of this glass, which a learned potential quenched from the melt. r²SCAN-D3 in the DFT code relaxed the atoms without spin, in a cell whose volume the potential had set, and HSE06 was run on the result. A gap lies between a cell's highest filled and lowest empty levels at Γ. The gap without tail states leaves about four orbitals per hundred atoms out of each band. The formation energy is from the elements' crystals, with no correction. The quench is many orders of magnitude faster than any real melt's, and the glass has no hydrogen or pores, so a deposited film may be denser or lighter. This composition may crystallise or unmix when it is really melted. In tests r²SCAN-D3 lowered the potential's resting cells by 20 to 75 meV/atom, so the potential's structures are approximate.", "check_against_measurements": "None of these values has been checked against measurements.", "atoms_in_the_cell": {"Ge": 14, "Sb": 14, "Te": 52}, "shows_crystalline_order": false, "formation_energy_ev_per_atom": 0.03, "r2scan_gap_ev": 0.571, "r2scan_gap_without_tail_states_ev": 0.909, "hse06_gap_ev": 0.856, "hse06_gap_without_tail_states_ev": 1.202, "relaxation": {"converged": true, "steps": 22, "energy_change_ev": -2.544, "largest_force_left_ev_per_angstrom": 0.045}, "structure_from_the_learned_potential": {"cubic_cell_side_angstrom": 13.95, "positions_angstrom": {"Ge": [[5.153, 11.121, 9.149], [2.386, 10.379, 11.386], [1.097, 12.83, 8.185], [12.562, 8.989, 4.145], [0.244, 7.235, 10.837], [1.67, 12.363, 3.622], [7.992, 7.621, 8.844], [11.777, 0.917, 9.664], [5.413, 4.959, 7.235], [7.544, 1.637, 0.247], [12.733, 3.293, 3.75], [9.477, 9.533, 5.435], [2.0, 5.301, 8.047], [9.412, 13.222, 11.848]], "Sb": [[5.655, 0.082, 6.3], [2.937, 6.231, 4.169], [9.114, 12.022, 1.365], [9.235, 4.522, 6.275], [2.634, 2.716, 1.588], [8.805, 1.316, 4.017], [10.888, 7.236, 11.984], [1.421, 13.246, 13.53], [7.04, 7.235, 12.899], [7.957, 3.924, 10.281], [13.694, 9.597, 6.512], [9.77, 5.837, 2.066], [1.389, 1.938, 10.331], [1.548, 3.274, 6.25]], "Te": [[13.191, 5.462, 12.431], [11.772, 3.93, 1.432], [8.829, 5.041, 13.152], [6.51, 9.634, 7.543], [5.561, 2.394, 12.31], [5.11, 10.447, 11.654], [0.627, 2.048, 13.54], [2.104, 9.541, 3.875], [13.439, 12.896, 10.327], [13.745, 12.442, 5.904], [10.952, 8.349, 0.734], [13.751, 5.369, 4.97], [8.093, 12.558, 5.637], [10.094, 0.012, 7.866], [5.86, 13.62, 9.095], [13.721, 6.667, 8.33], [2.74, 0.959, 7.832], [2.569, 10.616, 8.572], [2.698, 7.697, 11.429], [13.719, 12.29, 1.613], [0.173, 8.505, 2.125], [4.232, 7.896, 0.813], [4.254, 11.629, 5.394], [11.291, 2.095, 5.593], [9.221, 11.916, 9.586], [12.768, 9.358, 11.204], [10.316, 1.725, 11.695], [11.077, 9.626, 7.627], [7.322, 2.757, 7.514], [7.875, 3.992, 3.485], [8.157, 8.797, 1.239], [11.054, 11.095, 3.765], [8.521, 9.102, 11.268], [1.657, 5.438, 1.609], [13.148, 2.993, 8.898], [2.871, 4.348, 10.322], [11.047, 11.77, 13.254], [3.636, 13.676, 1.353], [5.479, 7.119, 3.175], [7.171, 13.027, 13.224], [10.784, 7.103, 4.675], [3.562, 7.168, 7.08], [0.725, 1.536, 3.546], [10.253, 0.739, 1.688], [6.137, 1.168, 2.562], [4.721, 4.428, 13.874], [6.023, 6.056, 9.925], [10.071, 5.485, 9.081], [7.246, 6.611, 6.078], [4.761, 10.66, 1.093], [6.366, 11.179, 3.552], [4.023, 3.627, 4.826]]}}, "structure_relaxed_by_dft": {"cubic_cell_side_angstrom": 13.95, "positions_angstrom": {"Ge": [[5.371, 11.009, 9.25], [2.308, 10.601, 11.263], [1.31, 12.922, 7.894], [12.482, 8.891, 4.223], [0.166, 7.284, 10.803], [1.641, 12.493, 3.832], [7.797, 7.761, 9.427], [12.042, 0.713, 9.606], [5.255, 4.908, 7.247], [7.881, 1.765, 13.872], [12.849, 3.376, 3.719], [9.17, 9.598, 5.232], [1.812, 5.196, 7.991], [9.615, 13.043, 11.85]], "Sb": [[5.875, 13.776, 6.334], [2.883, 6.317, 4.428], [9.225, 12.132, 1.508], [9.063, 4.72, 6.514], [3.017, 2.89, 0.97], [8.864, 1.402, 4.181], [10.893, 7.167, 12.093], [1.087, 13.113, 13.625], [6.975, 7.314, 13.159], [7.905, 3.91, 10.389], [13.549, 9.594, 6.641], [9.67, 5.79, 2.164], [1.608, 1.91, 10.459], [1.339, 3.133, 6.219]], "Te": [[13.302, 5.65, 12.648], [11.772, 3.991, 1.471], [8.679, 5.065, 13.256], [6.677, 9.313, 7.617], [5.856, 2.292, 11.912], [5.005, 10.547, 11.77], [0.638, 2.063, 13.36], [2.05, 9.667, 4.172], [13.866, 12.832, 10.141], [13.641, 12.48, 5.831], [10.938, 8.187, 0.868], [13.789, 5.453, 5.044], [8.317, 12.566, 5.433], [10.368, 13.826, 7.81], [6.154, 13.46, 9.115], [13.543, 6.536, 8.326], [2.926, 0.975, 7.604], [2.72, 10.709, 8.458], [2.641, 7.961, 11.168], [13.679, 12.308, 1.963], [0.325, 8.479, 2.355], [3.398, 7.191, 0.657], [4.648, 11.268, 5.616], [11.292, 2.294, 5.612], [9.891, 11.734, 9.581], [12.538, 9.324, 11.044], [10.708, 1.457, 11.752], [10.812, 9.524, 7.423], [7.416, 2.71, 7.721], [7.318, 3.983, 3.333], [8.21, 8.73, 1.433], [11.036, 11.066, 3.799], [8.479, 9.175, 11.553], [1.636, 5.218, 1.78], [13.281, 2.948, 9.198], [2.709, 4.521, 10.351], [11.103, 11.541, 13.411], [3.655, 13.527, 0.775], [5.164, 7.203, 2.833], [7.363, 13.125, 13.239], [10.574, 7.088, 4.703], [3.464, 7.132, 7.277], [0.876, 1.807, 3.232], [10.425, 0.674, 1.948], [6.346, 1.619, 2.155], [4.735, 4.505, 13.306], [5.988, 6.034, 10.152], [9.855, 6.15, 8.94], [6.957, 6.523, 5.84], [4.151, 10.786, 1.28], [6.117, 11.439, 3.16], [3.894, 3.685, 4.962]]}}, "run_times": ["a learned potential's quench at 0.5 K/ps in LAMMPS, 4 melts to a run, 4 runs (400 atoms): 4,497 to 5,882 s each on 4 vCPUs (AMD EPYC).", "a learned potential's quench of 6 small cells in LAMMPS (80 atoms): 298 s on 4 vCPUs (AMD EPYC).", "r²SCAN-D3 relaxation, 6 runs (77 to 80 atoms): 353 to 699 s each on 16 vCPUs (AMD EPYC, Intel Xeon).", "r²SCAN-D3 single point, 6 runs (77 to 80 atoms): 10 to 16 s each on 16 vCPUs (AMD EPYC).", "HSE06 single point, 6 runs (77 to 80 atoms): 34 to 58 s each on 16 vCPUs (AMD EPYC, Intel Xeon)."]}